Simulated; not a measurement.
{"property": "nucleation of a metal on a surface: a small cluster, flat against heaped", "metal": "In", "atoms": 4, "substrate": "4H-SiC(0001), with one H on each top Si atom", "series": ["In clusters on 4H-SiC(0001), with one H on each top Si atom, by the number of atoms", "Clusters of 4 atoms on 4H-SiC(0001), with one H on each top Si atom, by the metal", "Clusters of 4 In atoms, by the substrate"], "slab": "The slab was cut from the bulk crystal, with 4 bilayers and an H-capped back. The lowest bilayer and its H are held. Its cell has 120 atoms. It ends on a hexagonally stacked bilayer, which is one of this polytype's two sorts of terrace.", "method": "Plane-wave PAW DFT, with a dipole correction, a 2×2 k-mesh and 0.03 eV of Gaussian smearing, from which the energies are extrapolated to none. r²SCAN+rVV10 (cutoff 510 eV) chose the structures. PBEsol (510 eV) and rev-vdW-DF2 (510 eV) relaxed those again wherever they give a value, with no wider search. All are on r²SCAN+rVV10's lattice. HSE06+D3(BJ) (510 eV) gives single points on r²SCAN+rVV10's structures. In the DFT code each final energy had a search for lower electronic states with collinear spins, which doesn't try every magnetic order. There is no spin–orbit, zero-point or thermal term, and no vibrations were calculated. The free atom is in each method's lowest state, which needn't be the real atom's.", "search": "The learned potentials PET-MAD-S v1.6.0 and PET-OMat-S v1.0.0 (with D3) and a third one relaxed 450 random, grown and altered starts, and any that split or came within 4.3 Å of its periodic image was dropped. r²SCAN+rVV10 at 450 eV on a 1×1 k-mesh shifted off Γ began to relax 21 of their low structures, and went on with 8, of which 3 had the full settings. A potential also chose some of the relaxations' steps, but every structure here ends on DFT's own forces (at most 0.06 eV/Å, or 0.08 in the other relaxed methods).", "definitions": "A cluster is heaped if an atom sits on top of others, or stands over 1.2 Å above one and clearly further from the slab, so an upright one counts. Any other is called flat, and can be tilted, puckered or even three-dimensional. Either may be a saddle. One under which a bond of the slab has parted counts apart, as reacted. Reactions, alloying and defects weren't searched for. But for their difference, the energies are of the lower of flat and heaped, and a positive binding is a gain.", "known_errors": "This method missed our own marks against measurements. In r²SCAN+rVV10, dimers' binding on metals had a median error of 47% (0.09 eV; always guessing the measured median gives 34%), too strong in 6 of 14, with the right sign in 10 of 11 changes over 0.1 eV. Lone atoms' binding, nearly all on metals, had a median error of 26% (0.53 eV; always guessing the measured median gives 15%), too strong in 21 of 26, with the right sign in 48 of 62 changes over 0.1 eV. Whether the flat cluster of six is the lower gave the observed wetting in 50 of 59 pairs, and wrongly said 'wets' in 9 and 'does not wet' in 0, while guessing that metals alone are wetted gets 50. No nitride, silica or passivated face was among these. A search of twice the effort from another seed, on 25 random pairs of this sort, ended over 0.1 eV lower for 8 of 129 structures and as much higher for 1 (by at most 1.2 eV, or 11% of that one's binding against free atoms). It found 6 forms that the first hadn't, and missed 3. With a denser mesh (and a metal one layer thicker) or a wider sheet, the binding per atom of 12 clusters of four against free atoms moved by at most 0.09 eV (2%). Heaped less flat moved by at most 0.11 eV (10% of its mean size), but for one case whose new search missed the lowest heap, by 2.0 eV.", "doubts": ["Some of these results are doubtful; see the notes after them."], "energies_eV": {"heaped less flat, for the whole cluster (positive if flat is lower)": {"r²SCAN+rVV10": 0.41, "PBEsol": 0.41, "rev-vdW-DF2": 0.4, "HSE06+D3(BJ)": 0.72}, "binding per atom, against lone adatoms": {"r²SCAN+rVV10": 1.12, "PBEsol": 1.05, "rev-vdW-DF2": 1.0, "HSE06+D3(BJ)": 1.01}, "binding of the last atom, against a lone adatom": {"r²SCAN+rVV10": 1.98, "PBEsol": 2.08, "rev-vdW-DF2": 1.88}, "binding per atom, against free atoms": {"r²SCAN+rVV10": 1.47, "PBEsol": 1.54, "rev-vdW-DF2": 1.41, "HSE06+D3(BJ)": 1.57}, "binding against two clusters, of 2 and 2 atoms": {"r²SCAN+rVV10": 2.0, "PBEsol": 2.24, "rev-vdW-DF2": 1.95, "HSE06+D3(BJ)": 1.74}}, "agreement_on_the_sign": {"heaped less flat, for the whole cluster (positive if flat is lower)": "all 4 methods agree", "binding per atom, against lone adatoms": "all 4 methods agree"}, "structures_in_r²SCAN+rVV10": {"surface_cell_ang": [[10.65, 0.0], [-5.33, 9.22]], "flat": {"shape": "planar", "raised_atoms": 0, "distances_between_neighbours_ang": [2.96, 2.96, 2.98, 2.98], "each_atom's_nearest_in_the_slab_ang": ["H 2.39", "H 2.57", "H 2.41", "H 2.32"], "heights_over_the_clean_slab's_highest_atom_but_H_ang": [3.75, 3.8, 3.75, 3.8], "largest_move_of_a_slab_atom_but_H_ang": 0.02, "bader_charge_e": 0.2, "atoms'_Hirshfeld_moments_muB": [0.0, 0.0, 0.0, 0.0], "moment_of_the_cell_muB": 0.0, "highest_filled_and_lowest_empty_level_on_the_mesh_from_the_vacuum_eV": [-3.88, -3.63], "binding_within_the_cluster_lifted_off_and_frozen_eV": 5.12, "binding_of_that_frozen_cluster_to_the_slab_eV": 0.75, "distance_to_its_periodic_image_ang": 6.4, "atoms_from_its_middle_ang": ["In -1.83 -0.99 -0.03", "In -1.01 1.85 0.02", "In 1.83 1.00 -0.02", "In 1.01 -1.86 0.03"], "nearest_slab_atoms_ang": ["H 1.03 -1.78 -2.29", "H -1.61 -0.24 -2.28", "H 1.02 1.28 -2.28", "H -1.61 2.80 -2.28", "H 3.71 -0.26 -2.28", "H -1.62 -3.35 -2.28"]}, "heaped": {"shape": "planar", "raised_atoms": 2, "distances_between_neighbours_ang": [2.87, 2.87, 2.96, 2.97], "each_atom's_nearest_in_the_slab_ang": ["H 3.12, H 3.36, H 3.41", "H 5.59", "H 3.06, H 3.41, H 3.45", "H 5.61"], "heights_over_the_clean_slab's_highest_atom_but_H_ang": [4.25, 7.04, 4.25, 7.04], "largest_move_of_a_slab_atom_but_H_ang": 0.01, "bader_charge_e": 0.06, "atoms'_Hirshfeld_moments_muB": [0.5, 0.5, 0.4, 0.5], "moment_of_the_cell_muB": 2.0, "highest_filled_and_lowest_empty_level_on_the_mesh_from_the_vacuum_eV": [-4.06, -3.57], "binding_within_the_cluster_lifted_off_and_frozen_eV": 5.14, "binding_of_that_frozen_cluster_to_the_slab_eV": 0.32, "distance_to_its_periodic_image_ang": 8.1, "atoms_from_its_middle_ang": ["In 0.40 -1.46 -1.39", "In -0.40 1.46 1.39", "In 0.27 1.50 -1.40", "In -0.27 -1.50 1.40"], "nearest_slab_atoms_ang": ["H -1.05 1.55 -4.15", "H -1.05 -1.53 -4.15", "H 1.62 0.01 -4.16", "H 1.61 -3.06 -4.15", "H 1.61 3.08 -4.15"]}}, "states_in_HSE06+D3(BJ)": {"flat": {"moment_of_the_cell_muB": 0.0, "highest_filled_and_lowest_empty_level_on_the_mesh_from_the_vacuum_eV": [-3.87, -3.4]}, "heaped": {"moment_of_the_cell_muB": 2.0, "highest_filled_and_lowest_empty_level_on_the_mesh_from_the_vacuum_eV": [-4.13, -3.37]}, "clean slab": {"band_edges_from_the_vacuum_on_a_3x3_mesh_through_Gamma_eV": [-6.5, -3.08]}, "D3's_part_of_heaped_less_flat_which_can_jump_with_coordination_eV": 0.72}, "lone_adatom": {"binding_against_the_free_atom_eV": {"r²SCAN+rVV10": 0.35, "PBEsol": 0.49, "rev-vdW-DF2": 0.41, "HSE06+D3(BJ)": 0.56}, "in_r²SCAN+rVV10": {"each_atom's_nearest_in_the_slab_ang": ["H 2.50, H 2.51"], "heights_over_the_clean_slab's_highest_atom_but_H_ang": [3.48], "largest_move_of_a_slab_atom_but_H_ang": 0.03, "bader_charge_e": 0.23, "atoms'_Hirshfeld_moments_muB": [0.6], "moment_of_the_cell_muB": 0.9, "work_function_eV": 3.03}}, "free_atom's_unpaired_electrons": {"r²SCAN+rVV10": 1.0, "PBEsol": 1.0, "rev-vdW-DF2": 1.0, "HSE06+D3(BJ)": 1.0}, "clean_slab_in_r²SCAN+rVV10": {"band_edges_from_the_vacuum_on_a_3x3_mesh_through_Gamma_eV": [-6.13, -3.29]}, "other_runs": "Those of the lone adatom, the clean slab and the other references are in this pair's record of two atoms, and each smaller cluster's in its own.", "notes_on_the_results": {"doubts": ["With 4 In a learned potential gave a lower structure that came too near its periodic image, such as an endless chain, so a larger cell may hold a lower and longer shape."]}, "run_times": ["relaxations with a learned potential, and not DFT, 5 runs (124 atoms): 1 to 13 s each on one shared H100.", "search for a cluster's structures on the learned potential PET-MAD-S v1.6.0 (124 atoms): 379 s on 8 vCPUs (Intel Xeon).", "search for a cluster's structures on the learned potential PET-OMat-S v1.0.0 (124 atoms): 545 s on 8 vCPUs (AMD EPYC).", "r²SCAN+rVV10 points of a first look at a cluster, in the DFT code, 10 runs (124 atoms): 11 to 18 s each on one H100.", "r²SCAN+rVV10 points of a first look at a cluster (first steps chosen on PET-MAD-S v1.6.0, corrected to them), in the DFT code, 6 runs (124 atoms): 19 to 29 s each on one H100.", "r²SCAN+rVV10 points of a first look at a cluster (first steps chosen on PET-OMat-S v1.0.0, corrected to them), in the DFT code, 5 runs (124 atoms): 19 to 35 s each on one H100.", "r²SCAN+rVV10 points that relax a cluster (first steps chosen on PET-MAD-S v1.6.0, corrected to them), in the DFT code, 4 runs (124 atoms): 19 to 39 s each on one H100.", "r²SCAN+rVV10 points that relax a cluster (first steps chosen on PET-OMat-S v1.0.0, corrected to them), in the DFT code (124 atoms): 18 s on one H100.", "r²SCAN+rVV10 points that relax a cluster, in the DFT code, 2 runs (124 atoms): 9 to 18 s each on one H100.", "r²SCAN+rVV10 points that relax a cluster, with the search for lower states, in the DFT code, 2 runs (124 atoms): 25 to 31 s each on one H100.", "r²SCAN+rVV10 points that relax a cluster, with the search for lower states (first steps chosen on PET-OMat-S v1.0.0, corrected to them), in the DFT code (124 atoms): 31 s on one H100.", "PBEsol points that relax a cluster, with the search for lower states, in the DFT code, 2 runs (124 atoms): 17 to 23 s each on one H100.", "rev-vdW-DF2 points that relax a cluster, with the search for lower states, in the DFT code, 2 runs (124 atoms): 19 to 26 s each on one H100.", "HSE06+D3(BJ) single point of a cluster on its slab, with the search for lower states, in the DFT code, 2 runs (124 atoms): 39 to 69 s each on one H100.", "r²SCAN+rVV10 single points of a cluster lifted off its slab, with the search for lower states, in the DFT code, 2 runs (4 atoms): 11 s each on one H100."]}